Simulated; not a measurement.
{"series": "Core-level shifts of the host's atoms around a guest on a site of P next to a vacancy of In in zinc-blende InP", "what_changes": "the guest and the charge, and with them at times the shape or the kind of site", "about": "These values are gathered from the members' own records, and the series may have further members that aren't given here. A pair of members is compared in the methods that have both. The methods disagree on it if two put it in opposite orders, each by more than any stated margin, and it's otherwise too close to tell if one is within that margin. Signs are counted likewise. A percentage is null where the mean size is within the margin. Agreement between methods doesn't show that they're right.", "quantities": [{"quantity": "the In 3d shift of the defect's own In, or else of the one whose bonds it changes most, or if our count of bonds finds none, of the one within 5.5 Å that has the largest initial-state shift, against its own site in the perfect crystal (or, if it's on none, the mean of the sites), in eV", "methods_and_checks": ["Each is a ΔSCF shift in VASP, with a whole core hole, on r²SCAN's structure in a cell of 216 sites, and is positive for a higher binding energy. A small v is a vacancy. This method missed its lab check: r²SCAN's shifts of hosts' atoms were a mean 56% off those measured for the same bonds at surfaces, at interfaces and in films, mostly too large at charged defects and too small at neutral ones, and its shifts of guests were 89% off. That of Si–H in silicon had the wrong sign, and no metal's line was checked. With one k-point, atoms that should be alike beside a deep defect in silicon can differ in their places and shifts, and the most shifted of them is the one given. This host's narrow gap probably gives it the same error."], "members": [{"member": "N_P–v_In(-3)", "note": "The In is on or near a site of its own, 2.1 Å from the nearest part of the defect, and has 1 N at 2.12 Å and 3 P at 2.61 to 2.62 Å.", "r²SCAN": -0.87, "HSE06": -0.88, "PBEsol": -0.82}, {"member": "O_P–v_In(-2)", "note": "The In is on or near a site of its own, 2.2 Å from the nearest part of the defect, and has 1 O at 2.17 Å and 3 P at 2.58 Å.", "r²SCAN": -0.14, "HSE06": -0.12, "PBEsol": -0.17}, {"member": "S_P–v_In(-2)", "note": "The In is on or near a site of its own, 2.5 Å from the nearest part of the defect, and has 1 S at 2.55 Å and 3 P at 2.56 Å.", "r²SCAN": -0.19, "HSE06": -0.19, "PBEsol": -0.2}, {"member": "Se_P–v_In(-2)", "note": "The In is on or near a site of its own, 2.6 Å from the nearest part of the defect, and has 3 P at 2.55 to 2.56 Å and 1 Se at 2.65 Å.", "r²SCAN": -0.23, "HSE06": -0.23, "PBEsol": -0.24}], "agreement": {"margin": 0.1, "all methods": {"on_each_member's_sign": {"agree": 4, "disagree": 0}, "on_each_pair's_order": {"agree": 3, "disagree": 0, "too_close_to_tell": 3}}, "HSE06 against r²SCAN": {"on_each_member's_sign": {"agree": 4, "disagree": 0}, "on_each_pair's_order": {"agree": 3, "disagree": 0, "too_close_to_tell": 3}, "mean_difference": 0.0025, "mean_absolute_difference_as_percent_of_the_mean_size": 2.1, "mean_absolute_difference_in_changes_between_members_as_percent_of_their_mean_size": 4.0}, "PBEsol against r²SCAN": {"on_each_member's_sign": {"agree": 4, "disagree": 0}, "on_each_pair's_order": {"agree": 3, "disagree": 0, "too_close_to_tell": 3}, "mean_difference": 0.0, "mean_absolute_difference_as_percent_of_the_mean_size": 7.0, "mean_absolute_difference_in_changes_between_members_as_percent_of_their_mean_size": 10.8}}}, {"quantity": "the P 2p shift of any P that is bonded to H, or else of the defect's own P, or else of the one whose bonds it changes most, or if our count of bonds finds none, of the one within 5.5 Å that has the largest initial-state shift, against its own site in the perfect crystal (or, if it's on none, the mean of the sites), in eV", "methods_and_checks": ["Each is a ΔSCF shift in VASP, with a whole core hole, on r²SCAN's structure in a cell of 216 sites, and is positive for a higher binding energy. A small v is a vacancy. This method missed its lab check: r²SCAN's shifts of hosts' atoms were a mean 56% off those measured for the same bonds at surfaces, at interfaces and in films, mostly too large at charged defects and too small at neutral ones, and its shifts of guests were 89% off. That of Si–H in silicon had the wrong sign, and no metal's line was checked. In our tests on a few gas molecules, the frozen core of this PAW file for P made P 2p shifts about 8% larger than all-electron ΔSCF's in PySCF. With one k-point, atoms that should be alike beside a deep defect in silicon can differ in their places and shifts, and the most shifted of them is the one given. This host's narrow gap probably gives it the same error."], "members": [{"member": "N_P–v_In(-3)", "note": "The P is on or near a site of its own, 2.2 Å from the nearest part of the defect, and has 3 In at 2.52 to 2.53 Å.", "r²SCAN": -1.2, "HSE06": -1.24, "PBEsol": -1.11}, {"member": "O_P–v_In(-2)", "note": "The P is on or near a site of its own, 2.2 Å from the nearest part of the defect, and has 3 In at 2.52 to 2.53 Å.", "r²SCAN": -1.03, "HSE06": -1.06, "PBEsol": -0.95}, {"member": "S_P–v_In(-2)", "note": "The P is on or near a site of its own, 2.2 Å from the nearest part of the defect, and has 3 In at 2.52 to 2.53 Å.", "r²SCAN": -1.02, "HSE06": -1.05, "PBEsol": -0.93}, {"member": "Se_P–v_In(-2)", "note": "The P is on or near a site of its own, 2.2 Å from the nearest part of the defect, and has 3 In at 2.52 to 2.53 Å.", "r²SCAN": -1.03, "HSE06": -1.06, "PBEsol": -0.93}], "agreement": {"margin": 0.1, "all methods": {"on_each_member's_sign": {"agree": 4, "disagree": 0}, "on_each_pair's_order": {"agree": 3, "disagree": 0, "too_close_to_tell": 3}}, "HSE06 against r²SCAN": {"on_each_member's_sign": {"agree": 4, "disagree": 0}, "on_each_pair's_order": {"agree": 3, "disagree": 0, "too_close_to_tell": 3}, "mean_difference": -0.0325, "mean_absolute_difference_as_percent_of_the_mean_size": 3.0, "mean_absolute_difference_in_changes_between_members_as_percent_of_their_mean_size": null}, "PBEsol against r²SCAN": {"on_each_member's_sign": {"agree": 4, "disagree": 0}, "on_each_pair's_order": {"agree": 3, "disagree": 0, "too_close_to_tell": 3}, "mean_difference": 0.09, "mean_absolute_difference_as_percent_of_the_mean_size": 8.4, "mean_absolute_difference_in_changes_between_members_as_percent_of_their_mean_size": null}}}]}